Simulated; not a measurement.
{"series": "Core-level shifts of Te in silicon", "what_changes": "its site, its partner and the charge", "about": "These values are gathered from the members' own records, and the series may have further members that aren't given here. A pair of members is compared in the methods that have both. The methods disagree on it if two put it in opposite orders, each by more than any stated margin, and it's otherwise too close to tell if one is within that margin. Signs are counted likewise. A percentage is null where the mean size is within the margin. Agreement between methods doesn't show that they're right.", "quantities": [{"quantity": "its Te 3d shift, against the line of Te_Si(+2) in the same crystal, in eV", "methods_and_checks": ["Each is a ΔSCF shift in VASP, with a whole core hole, on r²SCAN's structure in a cell of 216 sites, and is positive for a higher binding energy. A small v is a vacancy. This method missed its lab check: r²SCAN's shifts of hosts' atoms were a mean 56% off those measured for the same bonds at surfaces, at interfaces and in films, mostly too large at charged defects and too small at neutral ones, and its shifts of guests were 89% off. That of Si–H in silicon had the wrong sign, and no metal's line was checked. With one k-point, atoms that should be alike beside a deep defect in silicon can differ in their places and shifts, and the most shifted of them is the one given. "], "members": [{"member": "Al_Si–Te_Si(+1)", "note": "The Te has 3 Si at 2.60 Å and 1 Al at 2.69 Å.", "r²SCAN": -0.55, "HSE06": -0.57, "PBEsol": -0.51}, {"member": "As_Si–Te_Si(+1)", "note": "The Te has 3 Si at 2.59 Å.", "r²SCAN": -1.0, "HSE06": -1.01, "PBEsol": -0.9}, {"member": "Au_Si–Te_Si(-1)", "note": "The Te has 3 Si at 2.57 Å and 1 Au at 2.71 Å. With the hole the lowest empty level lies only 0.07 eV in PBEsol above the highest filled one, at this k-point. So some charge may have fallen towards that hole, or another final state may lie close by, and this shift is less sure.", "r²SCAN": -1.4, "HSE06": -1.41, "PBEsol": -1.28}, {"member": "B_Si–Te_Si(+1)", "note": "The Te has 1 B at 2.40 Å and 3 Si at 2.63 Å.", "r²SCAN": -0.32, "HSE06": -0.33, "PBEsol": -0.28}, {"member": "Bi_Si–Te_Si(+1)", "note": "The Te has 6 Si at 2.55 to 3.18 Å and 1 Bi at 3.23 Å.", "r²SCAN": -1.29, "HSE06": -1.32, "PBEsol": -1.14}, {"member": "C_Si–Te_Si(0)", "note": "The Te has 3 Si at 2.58 Å and 1 C at 3.06 Å.", "r²SCAN": -1.35, "HSE06": -1.37, "PBEsol": -1.23}, {"member": "Ga_Si–Te_Si(+1)", "note": "The Te has 3 Si at 2.60 Å and 1 Ga at 2.72 Å. With the hole in the reference the far atoms feel only part of the charge that they do of a hole in the perfect crystal (72% in PBEsol). So some charge may have fallen towards that hole, or another final state may lie close by, and this shift is less sure.", "r²SCAN": -0.59, "HSE06": -0.6, "PBEsol": -0.54}, {"member": "Ge_Si–Te_Si(+2)", "note": "The Te has 3 Si at 2.61 to 2.62 Å and 1 Ge at 2.69 Å. With the hole the far atoms feel only part of the charge that they do of a hole in the perfect crystal (67% in PBEsol). So some charge may have fallen towards that hole, or another final state may lie close by, and this shift is less sure. With the hole in the reference the far atoms feel only part of the charge that they do of a hole in the perfect crystal (72% in PBEsol). So some charge may have fallen towards that hole, or another final state may lie close by, and this shift is less sure.", "r²SCAN": -0.09, "HSE06": -0.09, "PBEsol": -0.08}, {"member": "Ge_Si–Te_Si(0)", "note": "The Te has 3 Si at 2.63 to 2.66 Å and 1 Ge at 2.76 Å. With the hole the far atoms feel only part of the charge that they do of a hole in the perfect crystal (57% in r²SCAN, 61% in HSE06 and 55% in PBEsol). So some charge may have fallen towards that hole, or another final state may lie close by, and this shift is less sure. With the hole in the reference the far atoms feel only part of the charge that they do of a hole in the perfect crystal (72% in PBEsol). So some charge may have fallen towards that hole, or another final state may lie close by, and this shift is less sure.", "r²SCAN": -1.29, "HSE06": -1.34, "PBEsol": -1.15}, {"member": "In_Si–Te_Si(+1)", "note": "The Te has 3 Si at 2.59 Å and 1 In at 2.85 Å.", "r²SCAN": -0.68, "HSE06": -0.69, "PBEsol": -0.62}, {"member": "N_Si–Te_Si(+1)", "note": "The Te has 3 Si at 2.57 Å and 1 N at 3.11 Å.", "r²SCAN": -1.03, "HSE06": -1.05, "PBEsol": -0.93}, {"member": "Pt_Si–Te_Si(+2)", "note": "The Te has 3 Si at 2.57 to 2.59 Å and 1 Pt at 2.59 Å.", "r²SCAN": -0.54, "HSE06": -0.52, "PBEsol": -0.49}, {"member": "Pt_Si–Te_Si(0)", "note": "The Te has 1 Pt at 2.57 Å and 3 Si at 2.57 Å. In the search for starts, another spin was too close to this closed shell to tell which is lower.", "r²SCAN": -1.12, "HSE06": -1.12, "PBEsol": -1.03}, {"member": "S_Si–Te_Si(+2)", "note": "The Te has 3 Si at 2.57 Å and 1 S at 3.22 Å.", "r²SCAN": -0.83, "HSE06": -0.85, "PBEsol": -0.74}, {"member": "S_Si–Te_Si(0)", "note": "The Te has 3 Si at 2.57 Å and 1 S at 3.21 Å. With the hole the far atoms feel only part of the charge that they do of a hole in the perfect crystal (71% in r²SCAN, 73% in HSE06 and 73% in PBEsol). So some charge may have fallen towards that hole, or another final state may lie close by, and this shift is less sure.", "r²SCAN": -1.67, "HSE06": -1.72, "PBEsol": -1.51}, {"member": "Sb_Si–Te_Si(+1)", "note": "The Te has 6 Si at 2.54 to 3.20 Å and 1 Sb at 3.27 Å.", "r²SCAN": -1.34, "HSE06": -1.37, "PBEsol": -1.18}, {"member": "Se_Si–Te_Si(+2)", "note": "The Te has 3 Si at 2.58 Å.", "r²SCAN": -0.78, "HSE06": -0.79, "PBEsol": -0.69}, {"member": "Se_Si–Te_Si(0)", "note": "The Te has 3 Si at 2.57 Å and 1 Se at 3.26 Å. With the hole the far atoms feel only part of the charge that they do of a hole in the perfect crystal (73% in r²SCAN and 74% in PBEsol). So some charge may have fallen towards that hole, or another final state may lie close by, and this shift is less sure.", "r²SCAN": -1.64, "HSE06": -1.68, "PBEsol": -1.48}, {"member": "Sn_Si–Te_Si(+2)", "note": "The Te has 3 Si at 2.60 Å and 1 Sn at 2.83 Å.", "r²SCAN": -0.21, "HSE06": -0.21, "PBEsol": -0.18}, {"member": "Sn_Si–Te_Si(0)", "note": "The Te has 3 Si at 2.63 to 2.66 Å and 1 Sn at 2.85 Å. With the hole the far atoms feel only part of the charge that they do of a hole in the perfect crystal (55% in r²SCAN, 56% in HSE06 and 50% in PBEsol). So some charge may have fallen towards that hole, or another final state may lie close by, and this shift is less sure.", "r²SCAN": -1.36, "HSE06": -1.42, "PBEsol": -1.21}, {"member": "Te_Si(0)", "note": "The Te has 4 Si at 2.64 to 2.68 Å. With the hole the far atoms feel only part of the charge that they do of a hole in the perfect crystal (59% in r²SCAN, 61% in HSE06 and 57% in PBEsol). So some charge may have fallen towards that hole, or another final state may lie close by, and this shift is less sure.", "r²SCAN": -1.23, "HSE06": -1.28, "PBEsol": -1.09}, {"member": "Te_Si–C_i(+2)", "note": "The Te has 4 Si at 2.58 to 3.19 Å.", "r²SCAN": -0.7, "HSE06": -0.72, "PBEsol": -0.62}, {"member": "Te_Si–Cl_i(+1)", "note": "The Te has 6 Si at 2.54 to 3.04 Å and 1 Cl at 2.73 Å.", "r²SCAN": -1.35, "HSE06": -1.39, "PBEsol": -1.2}, {"member": "Te_Si–F_i(+1)", "note": "The Te has 4 Si at 2.60 to 2.87 Å.", "r²SCAN": -0.65, "HSE06": -0.67, "PBEsol": -0.6}, {"member": "Te_Si–H_i(+1)", "note": "The Te has 4 Si at 2.59 to 3.08 Å.", "r²SCAN": -0.84, "HSE06": -0.85, "PBEsol": -0.76}, {"member": "Te_Si–N_i(+1)", "note": "The Te has 4 Si at 2.56 to 2.99 Å.", "r²SCAN": -0.93, "HSE06": -0.95, "PBEsol": -0.84}, {"member": "Te_Si–O_i(+2)", "note": "The Te has 4 Si at 2.57 to 2.63 Å and 1 O at 3.04 Å.", "r²SCAN": -0.16, "HSE06": -0.16, "PBEsol": -0.15}, {"member": "Te_Si–O_i(0)", "note": "The Te has 4 Si at 2.60 to 2.69 Å and 1 O at 3.05 Å. With the hole the far atoms feel only part of the charge that they do of a hole in the perfect crystal (67% in r²SCAN, 74% in HSE06 and 66% in PBEsol). So some charge may have fallen towards that hole, or another final state may lie close by, and this shift is less sure.", "r²SCAN": -1.35, "HSE06": -1.39, "PBEsol": -1.19}, {"member": "Te_Si–Te_Si(+2), its second Te", "note": "The Te has 3 Si at 2.58 Å.", "r²SCAN": -0.79, "HSE06": -0.81, "PBEsol": -0.7}, {"member": "Te_Si–Te_Si(0), its first Te", "note": "The Te has 6 Si at 2.58 to 3.30 Å and 1 Te at 3.32 Å. With the hole the far atoms feel only part of the charge that they do of a hole in the perfect crystal (60% in r²SCAN, 57% in HSE06 and 54% in PBEsol). So some charge may have fallen towards that hole, or another final state may lie close by, and this shift is less sure.", "r²SCAN": -2.22, "HSE06": -2.29, "PBEsol": -1.93}, {"member": "Te_Si–Te_Si(0), its second Te", "note": "The Te has 3 Si at 2.57 to 2.58 Å. With the hole the lowest empty level lies only 0.19 eV in r²SCAN and 0.16 eV in PBEsol above the highest filled one, at this k-point, and the far atoms feel only part of the charge that they do of a hole in the perfect crystal (49% in r²SCAN, 47% in HSE06 and 46% in PBEsol). So some charge may have fallen towards that hole, or another final state may lie close by, and this shift is less sure.", "r²SCAN": -1.49, "HSE06": -1.54, "PBEsol": -1.32}, {"member": "Te_Si–Zn_Si(0)", "note": "The Te has 3 Si at 2.59 Å and 1 Zn at 2.67 Å.", "r²SCAN": -1.01, "HSE06": -1.02, "PBEsol": -0.92}, {"member": "Te_Si–v_Si(-2)", "note": "The Te has 6 Si at 2.86 Å.", "r²SCAN": -2.04, "HSE06": -1.97, "PBEsol": -1.88}], "agreement": {"margin": 0.1, "all methods": {"on_each_member's_sign": {"agree": 32, "disagree": 0, "too_close_to_tell": 1}, "on_each_pair's_order": {"agree": 454, "disagree": 0, "too_close_to_tell": 74}}, "HSE06 against r²SCAN": {"on_each_member's_sign": {"agree": 32, "disagree": 0, "too_close_to_tell": 1}, "on_each_pair's_order": {"agree": 464, "disagree": 0, "too_close_to_tell": 64}, "mean_difference": -0.02, "mean_absolute_difference_as_percent_of_the_mean_size": 2.5, "mean_absolute_difference_in_changes_between_members_as_percent_of_their_mean_size": 4.6}, "PBEsol against r²SCAN": {"on_each_member's_sign": {"agree": 32, "disagree": 0, "too_close_to_tell": 1}, "on_each_pair's_order": {"agree": 458, "disagree": 0, "too_close_to_tell": 70}, "mean_difference": 0.105, "mean_absolute_difference_as_percent_of_the_mean_size": 10.3, "mean_absolute_difference_in_changes_between_members_as_percent_of_their_mean_size": 11.0}}}]}